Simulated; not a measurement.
{"formula": "Ba10N5Cl4F", "space_group": "R-3m", "property": "effective masses", "method": {"name": "r²SCAN+rVV10 without spin–orbit coupling or phonons, as the bare bands' conductivity masses, averaged over each edge's carriers at 300 K", "program": "The DFT code and BoltzTraP2 26.3.1", "known_error": "We have no test on bands as narrow as its holes', whose masses depend strongly on the functional, and whose real carriers often hop as small polarons, while in our tests the electrons' masses of 12 semiconductors were 8% off HSE06's."}, "notes": ["A carrier's mass is the harmonic mean over directions.", "The distance to the next band is the least at one k-point, among the states within 0.1 eV of the edge.", "Values are capped at 50 mₑ. A heavier mass is only rough, and the interpolation's noise can make it far too light.", "Coordinates of k are in the reciprocal axes of the conventional cell.", "The remaining notes are on the crystal's structure and ground state.", "The gap in r²SCAN+rVV10 is typically 20 to 30% too narrow, by our tests."], "values": {"electron_mass_mₑ": 0.86, "electron_masses_by_direction_mₑ": {"in the ab plane": 0.61, "along c": 4.8}, "electron_density_of_states_mass_mₑ": 1.5, "effective_density_of_conduction_states_at_300_K_per_cm3": 4.6e+19, "conduction_bottom_at": "zone-boundary point k = (0, 0.5, 1)", "distance_to_the_next_conduction_band_eV": 0.09, "hole_mass_mₑ": 3.8, "hole_masses_by_direction_mₑ": {"in the ab plane": 2.6, "along c": "over 50"}, "hole_density_of_states_mass_mₑ": 5.6, "effective_density_of_valence_states_at_300_K_per_cm3": 3.4e+20, "valence_top_at": "zone-boundary point k = (0, 0.5, 1)", "distance_to_the_next_valence_band_eV": 0.02}, "structure": {"cell": {"a": 4.055, "c": 110.679}, "sites": [["Ba", "6c", 0, 0, 0.0555], ["Ba", "6c", 0, 0, 0.151], ["Ba", "6c", 0, 0, 0.2512], ["Ba", "6c", 0, 0, 0.3467], ["Ba", "6c", 0, 0, 0.4576], ["N", "3a", 0, 0, 0], ["N", "6c", 0, 0, 0.1957], ["N", "6c", 0, 0, 0.4021], ["Cl", "6c", 0, 0, 0.1032], ["Cl", "6c", 0, 0, 0.2989], ["F", "3b", 0, 0, 0.5]], "relaxed_in": "r²SCAN+rVV10", "starting_structure": "a guess, made by putting other elements into another crystal's structure, and relaxing or resizing it with learned potentials"}, "ground_state": {"method": "r²SCAN+rVV10", "program": "dft", "energy_above_hull_meV_per_atom": 1, "magnetic_order": "none"}, "notes_on_the_results": {"notes": ["Holes, whose edge lies at the zone-boundary point k = (0, 0.5, 1): 2.61 mₑ in the ab plane and 69 along c, with a harmonic mean of 3.84. Their density-of-states mass, with all bands and valleys, is 5.65 mₑ. At the edge's own wavevector, the next band lies 0.04 eV lower. Among the states within 0.1 eV of the edge, that vertical distance falls to about 0.02 eV."]}, "run_times": {"this_property": ["r²SCAN+rVV10 single point with band energies, 6 runs (20 atoms, 49 k-points): from 5 s (bands at 18 k-points) to 63 s (bands at 320 k-points) on 16 vCPUs, summing to 2.7 min.", "BoltzTraP2, band interpolation and Boltzmann transport (20 atoms, 19 bands, 158 irreducible k-points): 11 s on 4 vCPUs (AMD EPYC).", "Together these used 44 vCPU-minutes."]}}